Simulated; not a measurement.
{"what": "One Ar atom of 15 eV hits fluorinated monoclinic HfO₂(-111), with 18.3 F per nm², along the normal, as an ion from a plasma would", "aimed_at": "a point 0.1 Å from the middle of the widest gap between the top atoms", "series": "Other records change one of the energy, the projectile, the angle, the aim and the surface.", "method": "Born–Oppenheimer dynamics on r²SCAN forces from plane-wave PAW DFT in VASP, at a cutoff of 400 eV, with the PAW files F_GW_new, Hf_sv_GW, O_GW_new and Ar_GW, the Γ point, Gaussian smearing of 0.08 eV and no dipole correction. Our script moved the atoms by velocity Verlet, with a varying time step. The slab was relaxed in r²SCAN, to forces of 0.04 eV/Å, and starts at rest, with no thermal or zero-point motion. The Ar arrives as a neutral atom with 15 eV far from the surface, and stands for an ion that has been neutralised on its way in. The atoms at the slab's back are on weak springs, with friction and a mass of at least 16 daltons, so that they take up the shock as a deep solid would. Atoms over 4.6 Å to the side of the first contact have a weaker friction, which takes up what would have spread sideways, unless the projectile has touched them or they're off their sites. Spin-polarised states are tried as atoms come loose. They're also tried every 70 steps while a bond is broken. If a trial's state is lower, and the atom or group that gains the moment is loose, that gets the difference back as motion, having been pulled back by too high a state. Otherwise the difference is lost. Whatever comes clear of the slab is taken out of the cell, and its energy is corrected for the rest of its way by calculating it and the slab apart. The run ends 60 fs after the last atom had 1 eV or was on its way out, or at a limit of time or steps. It goes on for up to 510 fs after the hardest collision while a halogen, or a projectile heavier than He, is driven in and most of the energy is potential, since it may then rebound. If a bond has changed, an atom other than H is over 2 Å from its place, or the slab has gained or lost an atom, it's then relaxed with its back held, which is a sudden quench.", "surface": "The slab was cut from the bulk crystal, with 3 trilayers, of which the lowest is held. Some of the top layer's O were each exchanged for two F, at places that were sought with the learned potential PET-MAD and ranked in r²SCAN+rVV10. That layer is an oxyfluoride, with about a quarter of the F below the surface. Its back has the same ending, which is held too. The cell is Hf₃₆O₄₈F₄₈, over 131 Å², and 10.8 Å thick. Here only 45 atoms count as its back, and the rest are free.", "known_errors": "This is one trajectory, and no yield or mean. The first collision changes smoothly with the aim and the energy, but what leaves and what damage stays can change wholly with a shift of a few tenths of an Å, as a real surface's vibrations would bring. The surface is undamaged, where one under a plasma is soon disordered. The electrons stay in their ground state, so an ion's neutralisation energy and any heating of the electrons are left out. Along the part of its path that lies no more than 1 Å outside the slab, Lindhard and Scharff's formula puts the projectile's loss to them at 1.4 eV (10% of its energy), which is only a rough guide for so slow an atom, and ignores the slab's gap, which should lessen it. The usual cells' sizes and frictions were tested with the learned potential NEP89 and a ZBL repulsion, on 780 impacts of Ar at 25 to 75 eV on 13 surfaces, against cells of about 800 to 1,500 atoms, which for the amorphous ones were wider but no deeper. The projectile's fate was the same in 97%, and the energy that it kept differed by a mean 0.4% of the impact's. Where either cell lost an atom off its top, both lost as many in about 70%. The counts of broken bonds differed by 28% of their mean. This sort of impact hasn't been checked against measurements.", "doubts": ["Some of these results are doubtful; see the notes after them."], "depths": "Depths count down from the host's top, which is the highest atom of its own elements in the slab at rest, outside any loose molecule, and are negative above that. Bonds are judged by distance.", "first_atoms_near_the_line_of_flight_in_r²SCAN": [{"atom": "F", "depth_Å": -0.96, "off_the_line_by_Å": 1.73, "bonded_to": "2 Hf", "its_shortest_bond_Å": 2.0, "Bader_charge_e": -0.71}, {"atom": "F", "depth_Å": -0.33, "off_the_line_by_Å": 1.85, "bonded_to": "3 Hf", "its_shortest_bond_Å": 2.05, "Bader_charge_e": -0.75}, {"atom": "Hf", "depth_Å": 0.48, "off_the_line_by_Å": 0.35, "bonded_to": "3 O and 4 F", "its_shortest_bond_Å": 1.96, "Bader_charge_e": 2.69}, {"atom": "O", "depth_Å": 0.09, "off_the_line_by_Å": 1.71, "bonded_to": "3 Hf", "its_shortest_bond_Å": 1.96, "Bader_charge_e": -1.25}], "outcome_in_r²SCAN": "The Ar is reflected, and keeps 5.23 eV (34.9% of its energy). Nothing else leaves within 168 fs. Once relaxed, atoms of the slab that have moved by over 1 Å: none. The furthest move is 0.74 Å. Bonds between its remaining atoms that are broken: 1 Hf–F. New ones: none. That is only a rearrangement, within 0.2 eV of the untouched slab's energy.", "the_trajectory_in_r²SCAN": {"fs": 168, "steps": 71, "the_projectile's_greatest_depth_Å": -1.17, "its_closest_approaches_Å": {"F": 2.07, "Hf": 1.79, "O": 2.18}, "what_came_clear": [{"what": "Ar", "through": "the top", "clear_after_fs": 108, "kinetic_energy_far_away_eV": 5.23, "degrees_from_the_normal": 17, "turned_by_degrees": 163, "cost_of_the_rest_of_its_way_when_taken_out_eV": 0.02}], "greatest_kinetic_energy_of_one_of_the_slab's_atoms_eV": {"O": {"in_the_trajectory": 0.48, "from_a_head-on_collision_of_two_free_atoms": 12.25}, "Hf": {"in_the_trajectory": 3.35, "from_a_head-on_collision_of_two_free_atoms": 8.97}, "F": {"in_the_trajectory": 1.15, "from_a_head-on_collision_of_two_free_atoms": 13.11}}, "where_the_energy_is_at_the_end_eV": {"the_motion_of_all_that_left": 5.23, "the_motion_of_all_that_stayed": 4.51, "potential_energy": 4.7, "taken_up_by_friction": 0.86, "lost_by_the_total's_error": -0.3}, "some_steps": {"columns": ["fs", "the projectile's depth, Å", "its kinetic energy, eV", "its nearest atom, Å", "the slab's kinetic energy, eV", "the potential energy, eV"], "rows": [[1.3, -3.92, 15.03, "F 3.43", 0.0, -0.03], [8.9, -3.27, 15.02, "F 2.89", 0.0, -0.01], [16.6, -2.62, 14.65, "F 2.42", 0.01, 0.35], [24.5, -1.97, 12.85, "F 2.11", 0.26, 1.9], [33.5, -1.35, 5.88, "Hf 1.89", 1.45, 7.67], [37.7, -1.2, 1.96, "Hf 1.79", 2.38, 10.77], [51.5, -1.46, 5.21, "F 2.10", 5.13, 4.73], [64.5, -2.02, 5.1, "F 2.26", 5.34, 4.65], [77.5, -2.63, 5.25, "F 2.76", 4.04, 5.81], [90.4, -3.25, 5.27, "F 3.16", 4.26, 5.53], [103.3, -3.87, 5.25, "F 3.50", 3.52, 6.23], [144.5, null, null, null, 4.66, 4.78]]}}, "the_hardest_collision": {"about": "The step with the greatest force on the projectile, before anything had left. Its potential energy counts from the slab at rest and the projectile far away, and is a single point in each method on r²SCAN's structures.", "fs": 37.7, "depth_Å": -1.2, "nearest_atom": "Hf", "distance_Å": 1.79, "r²SCAN_force_eV_per_Å": 34.9, "the_projectile's_kinetic_energy_eV": 1.96, "potential_energy_eV": {"r²SCAN": 10.77, "r²SCAN+rVV10": 10.55, "PBEsol": 10.25, "RPBE": 11.81}, "the_methods'_spread": "1.56 eV, which is 10% of the impact's energy"}, "afterwards": {"about": "The slab was relaxed in r²SCAN to forces of 0.07 eV/Å, which can leave a few tenths of an eV of strain. The lasting energy is that of this slab, and of each atom or group that was taken out, relaxed and at rest, over the untouched slab's and the free projectile's. The other methods' are single points on r²SCAN's structures.", "lasting_energy_eV (negative is downhill)": {"r²SCAN": -0.01, "r²SCAN+rVV10": 0.02, "PBEsol": 0.01, "RPBE": -0.15}, "methods_on_its_sign": "too near zero to tell"}, "starting_structure": {"about": "36 atoms at and beneath the first contact, relaxed in r²SCAN. All places are in Cartesian Å, with x and y from the aim, and z from the host's top. The line of flight crosses x = y = 0 at z = 0.00.", "cell": [[11.87, 0.0, 0.0], [-4.945, 11.033, 0.0], [0.0, 0.0, 24.8]], "r²SCAN_gap_on_these_k-points_eV": 5.22, "atoms": ["F 1.06 4.06 1.78", "F 0.40 -3.29 1.78", "F -2.35 0.99 1.19", "F 3.25 -2.68 1.19", "F 1.63 -0.59 0.96", "F -1.40 3.60 0.89", "F 4.21 -0.08 0.89", "F -2.06 -3.76 0.89", "F 2.48 2.37 0.64", "F -3.79 -1.31 0.64", "F -0.89 -1.62 0.33", "Hf 0.72 3.54 0.00", "Hf 0.06 -3.81 0.00", "O -0.11 1.71 -0.09", "Hf -2.20 2.15 -0.29", "Hf 3.40 -1.53 -0.30", "Hf 0.31 -0.16 -0.48", "F -4.24 1.45 -0.72", "F 1.37 -2.23 -0.73", "Hf -2.65 -1.68 -0.98", "Hf 3.62 2.00 -0.98", "F 2.30 0.29 -1.08", "O -1.76 0.18 -1.21", "O -1.50 -3.41 -1.43", "O -0.84 3.94 -1.43", "O 1.87 2.79 -1.71", "O -4.40 -0.89 -1.71", "O 0.31 -0.57 -2.42", "O -2.49 2.14 -2.73", "O 3.12 -1.54 -2.73", "O -2.36 -1.59 -3.07", "Hf -1.39 0.37 -3.35", "O -0.10 1.92 -3.54", "O 0.08 -3.02 -3.78", "Hf 1.38 -1.47 -3.97", "O 2.35 0.49 -4.25"]}, "notes_on_the_results": {"doubts": ["The total energy rose by up to 0.30 eV (2% of the impact's energy)."]}, "run_times": ["r²SCAN relaxation in VASP (132 atoms): 1,731 s on 32 vCPUs (AMD EPYC).", "single points of a free atom or molecule in VASP, in several spin states (r²SCAN) (1 atoms): 32 s on 16 vCPUs (AMD EPYC).", "a leg of a r²SCAN trajectory in VASP, 2 runs (133 atoms): 1,335 to 7,253 s each on 32 vCPUs (AMD EPYC).", "single points in VASP (r²SCAN, r²SCAN+rVV10, PBEsol, RPBE), 3 runs (132 to 133 atoms): 383 to 595 s each on 32 vCPUs (AMD EPYC).", "single points of a free atom or molecule in VASP, in several spin states (r²SCAN, r²SCAN+rVV10, PBEsol, RPBE) (1 atoms): 54 s on 16 vCPUs (AMD EPYC).", "r²SCAN relaxation in VASP, after an impact (132 atoms): 2,940 s on 32 vCPUs (AMD EPYC).", "r²SCAN single point in VASP, with Bader's charges by critic2 (132 atoms): 262 s on 32 vCPUs (AMD EPYC)."]}